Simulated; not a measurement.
{"formula": "Fr5NbO4F2", "space_group": "Amm2", "property": "band gap", "method": {"name": "HSE06, without phonons or spin–orbit coupling, but for the values that name the coupling", "program": "dft"}, "notes": ["The change that spin–orbit coupling makes to the gap is from HSE06 made self-consistent with it.", "Coordinates of k are in the reciprocal axes of the conventional cell.", "The remaining notes are on the crystal's structure and ground state.", "Nearly all the compounds of Fr from which the hull is built are copies of like elements' compounds, so a missing competing phase is likelier than usual."], "values": {"band_gap_eV": 4.53, "gap_type": "indirect, but nearly direct", "valence_top_at": "zone-boundary point k = (0, 0.5, 0.5)", "conduction_bottom_at": "Γ", "least_direct_gap_eV": 4.54, "least_direct_gap_at": "Γ", "band_gap_with_spin_orbit_eV": 4.48, "gap_type_with_spin_orbit": "direct, or nearly so", "least_direct_gap_with_spin_orbit_eV": 4.48}, "structure": {"cell": {"a": 8.527, "b": 10.895, "c": 7.057}, "sites": [["Fr", "2a", 0, 0, 0], ["Fr", "8f", 0.2643, 0.1788, 0.4973], ["Nb", "2b", 0.5, 0, 0.0029], ["O", "4c", 0.3227, 0, 0.1556], ["O", "4e", 0.5, 0.1389, 0.8494], ["F", "4d", 0, 0.2315, 0.7562]], "relaxed_in": "r²SCAN+rVV10", "starting_structure": "a guess, made by putting other elements into another crystal's structure, with its cell estimated from like compounds, by learned potentials and a fit to DFT's volumes"}, "ground_state": {"method": "r²SCAN+rVV10", "program": "dft", "energy_above_hull_meV_per_atom": 31, "band_gap_eV": 3.57, "band_gap_with_spin_orbit_eV": 3.55, "magnetic_order": "none"}, "notes_on_the_results": {"on_the_method": {"known_error": "In our tests on 35 oxides of early transition metals to which it gave over 4 eV, HSE06's gap was always wider than the measured one, mostly an edge of absorption, by 1.0 eV on average."}}, "run_times": {"this_property": ["HSE06 single point with band energies (12 atoms, 3×3×3 k-mesh, bands at 6 k-points): 25 s on 32 vCPUs (Intel Xeon).", "HSE06 single point (12 atoms, 16 k-points): 13 s on 16 vCPUs (Intel Xeon).", "HSE06+SOC single point (12 atoms, 16 k-points): 3.1 min on 32 vCPUs (AMD EPYC).", "Together these used 1.9 vCPU-hours."]}}